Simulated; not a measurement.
{"formula": "SrMnPoO6", "space_group": "P312", "property": "magnetic ground state among collinear orders", "method": {"name": "r²SCAN", "program": "dft", "known_error": "On insulators without a U in our tests, it told rightly whether a magnet has a net moment or is an antiferromagnet in 124 of 135, missed measured ordered moments by 0.4 μB on average, and gave an order to 9 of 22 that really have none."}, "notes": ["The moments are spins alone, and a site's is that within a sphere whose radius is about 0.4 of its atom's shortest bond.", "The values with spin–orbit coupling rest on a further run, with no atom moved and the spins started along c. All the others leave it out.", "Nearly all the compounds of Po from which the hull is built are copies of like elements' compounds, so a missing competing phase is likelier than usual."], "caution": "Some of these results are doubtful; see the notes after them.", "values": {"magnetic_order": "antiferromagnetic", "kind_of_order_is_decided_in_this_method": true, "net_moment_μB_per_formula_unit": 0.0, "site_moments_μB": {"Mn": [2.46, -2.46]}, "with_spin_orbit": {"sizes_of_spin_moments_μB": {"Mn": 2.46}}, "without_it_on_the_same_k_points": {"sizes_of_spin_moments_μB": {"Mn": 2.46}}, "list_of_orders": [{"order": "the ground state's order (spins opposed in 2/3 of the Mn–Mn pairs at 5.22 Å and all at 5.41 Å)", "energy_meV_per_magnetic_atom": -9.9}, {"order": "spins opposed in 2/3 of the Mn–Mn pairs at 5.22 Å and none at 5.41 Å", "energy_meV_per_magnetic_atom": -9.8}, {"order": "spins opposed in none of the Mn–Mn pairs at 5.22 Å and all at 5.41 Å", "energy_meV_per_magnetic_atom": -0.4}, {"order": "parallel spins", "energy_meV_per_magnetic_atom": 0}]}, "structure": {"cell": {"a": 5.222, "c": 5.413}, "sites": [["Sr", "1a", 0, 0, 0], ["Mn", "1d", "1/3", "2/3", 0.5], ["Po", "1f", "2/3", "1/3", 0.5], ["O", "6l", 0.0213, 0.3877, 0.7038]], "relaxed_in": "r²SCAN", "starting_structure": "a guess, made by putting other elements into another crystal's structure, with its cell estimated from like compounds, by learned potentials and a fit to DFT's volumes"}, "ground_state": {"method": "r²SCAN", "program": "dft", "energy_above_hull_meV_per_atom": 35}, "notes_on_the_results": {"notes": ["By their coarse meshes of k-points, the list's energies can be several meV off.", "Spins are opposed in 2/3 of the Mn–Mn pairs at 5.22 Å and in all at 5.41 Å. The spins form alternating (101) layers, 3.5 Å apart.", "This is the lowest state found from five collinear starts. The list's distances and energies, per Mn, are from rougher runs with fewer k-points, on the structure relaxed from parallel spins. With the full k-points, and relaxed only where that promised a gain, this state lies 9.8 meV per Mn below parallel spins. Relaxing this order promised next to no gain, so its structure is the one to which the parallel start relaxed. The list leaves out the state without moments, which lies at +2226.", "By our own fit to the orders' energies, the Mn–Mn pairs at 5.22 Å favour opposed spins, yet this order has 1/3 of them parallel. So a non-collinear order, which this search leaves out, is likely to be lower.", "Without a U, the gap in r²SCAN of a compound with moments on an open d shell can be several times too narrow."]}}